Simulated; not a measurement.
{"formula": "Cs3Gd2Br9", "space_group": "R-3c", "property": "magnetic ground state among collinear orders", "method": {"name": "r²SCAN+rVV10", "program": "dft", "known_error": "On compounds whose moments are Gd's in our tests, it told rightly whether a magnet has a net moment or is an antiferromagnet in 74 of 88, and gave a net moment to 14 of the 68 antiferromagnets. Its competing phases and elements may have used any of our builds. Put on one zero, their energies agreed within 0.13 meV per atom in nine of ten, but about one magnetic run in fifty ended in another state."}, "notes": ["The moments are spins alone, and a site's is that within a sphere whose radius is about 0.4 of its atom's shortest bond.", "The gap of a halide in r²SCAN+rVV10 is typically 25 to 35% too narrow, by our tests."], "caution": "Some of these results are doubtful; see the notes after them.", "structure": {"cell": {"a": 13.595, "c": 19.142}, "sites": [["Cs", "18e", 0.3372, 0, 0.25], ["Gd", "12c", 0, 0, 0.1478], ["Br", "18e", 0.8404, 0, 0.25], ["Br", "36f", 0.0072, 0.1825, 0.4165]], "relaxed_in": "r²SCAN+rVV10", "starting_structure": "a guess, made by putting other elements into another crystal's structure, and relaxing or resizing it with learned potentials"}, "values": {"magnetic_order": "antiferromagnetic", "kind_of_order_is_decided_in_this_method": false, "net_moment_μB_per_formula_unit": 0.0, "site_moments_μB": {"Gd": [6.96, -6.96]}, "list_of_orders": [{"order": "the ground state's order (spins opposed in all of the Gd–Gd pairs at 3.91 Å, all at 5.66 Å and all at 7.88 Å)", "energy_meV_per_magnetic_atom": -0.9}, {"order": "spins opposed in all of the Gd–Gd pairs at 3.91 Å, none at 5.66 Å and none at 7.88 Å", "energy_meV_per_magnetic_atom": -0.8}, {"order": "spins opposed in all of the Gd–Gd pairs at 3.91 Å, none at 5.66 Å and 2/3 at 7.88 Å", "energy_meV_per_magnetic_atom": -0.8}, {"order": "spins opposed in all of the Gd–Gd pairs at 3.91 Å, all at 5.66 Å and 1/3 at 7.88 Å", "energy_meV_per_magnetic_atom": -0.8}, {"order": "parallel spins", "energy_meV_per_magnetic_atom": 0}]}, "ground_state": {"method": "r²SCAN+rVV10", "program": "dft", "energy_above_hull_meV_per_atom": 0}, "notes_on_the_results": {"notes": ["By their coarse meshes of k-points, the list's energies can be several meV off.", "The lowest orders that were compared lie within 1 meV per magnetic atom of each other, so in this method the crystal would order only below about 10 K, if at all, unless other pairs of spins couple more strongly.", "The magnetic order is undecided, since the lowest states are too close to rank with confidence. One of them has a net moment of 7.0 μB per formula unit, and the values are for another. Spins are opposed in all of the Gd–Gd pairs at 3.91 Å and in all at 5.66 Å. The spins form alternating (012) layers, 3.0 to 4.4 Å apart.", "This is the lowest state found from 12 collinear starts. The list's distances and energies, per Gd, are from rougher runs with fewer k-points, on the structure relaxed from parallel spins. With the full k-points, and relaxed only where that promised a gain, this state lies 0.9 meV per Gd below parallel spins. Relaxing this order promised next to no gain, so its structure is the one to which the parallel start relaxed. In the rougher runs, an opposed order at −0.8 meV per Gd has a gap in r²SCAN+rVV10 that is 0.07 eV wider than parallel spins'. The list leaves out further states, from −0.5 up."]}}